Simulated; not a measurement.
{"series": "Clusters of 2 atoms on bare C54-TiSi₂(001)", "what_changes": "the metal", "about": "These values are gathered from the members' own records, and the series may have further members that aren't given here. A pair of members is compared in the methods that have both. The methods disagree on it if two put it in opposite orders, each by more than any stated margin, and it's otherwise too close to tell if one is within that margin. Signs are counted likewise. A percentage is null where the mean size is within the margin. Agreement between methods doesn't show that they're right.", "quantities": [{"quantity": "binding per atom, against lone adatoms, in eV", "methods_and_checks": ["Slab DFT in our DFT code, on the lowest flat and heaped clusters that a search with learned potentials and DFT found. Each semilocal method relaxed those, and any hybrid's or VASP's values are single points. A positive binding is a gain. One that breaks or much stretches a bond of the slab counts as reacted, and is used only where no other was found, or where most clusters react. A cluster is heaped if an atom sits on top of others, or stands over 1.2 Å above one and clearly further from the slab, so an upright one counts. Any other is called flat, and can be tilted, puckered or even three-dimensional. Either may be a saddle. This method missed our own marks against measurements. In r²SCAN+rVV10, dimers' binding on metals had a median error of 47% (0.09 eV; always guessing the measured median gives 34%), too strong in 6 of 14, with the right sign in 10 of 11 changes over 0.1 eV. Lone atoms' binding, nearly all on metals, had a median error of 26% (0.53 eV; always guessing the measured median gives 15%), too strong in 21 of 26, with the right sign in 48 of 62 changes over 0.1 eV. Whether the flat cluster of six is the lower gave the observed wetting in 50 of 59 pairs, and wrongly said 'wets' in 9 and 'does not wet' in 0, while guessing that metals alone are wetted gets 50. No nitride, silica or passivated face was among these. The search can miss a form's lowest cluster, and the slab, its mesh or a sheet's cell can be too small. A search of twice the effort from another seed, on 25 random pairs whose surface mostly stays intact, ended over 0.1 eV lower for 8 of 129 structures and as much higher for 1 (by at most 1.2 eV, or 11% of that one's binding against free atoms). It found 6 forms that the first hadn't, and missed 3. With a denser mesh (and a metal one layer thicker) or a wider sheet, the binding per atom of 12 clusters of four against free atoms moved by at most 0.09 eV (2%). Heaped less flat moved by at most 0.11 eV (10% of its mean size), but for one case whose new search missed the lowest heap, by 2.0 eV."], "members": [{"member": "Ag", "note": "The surface reacts, and a lower structure may well have been missed.", "r²SCAN+rVV10": 0.09, "RPBE": 0.11, "PBEsol": 0.13}, {"member": "Al", "note": "Its own record lists doubts.", "r²SCAN+rVV10": 0.32, "RPBE": 0.32, "PBEsol": 0.34}, {"member": "Bi", "note": "The surface reacts, and a lower structure may well have been missed.", "r²SCAN+rVV10": -0.43, "RPBE": -0.33, "PBEsol": -0.35}, {"member": "Co", "note": "The surface reacts, and a lower structure may well have been missed.", "r²SCAN+rVV10": -0.3, "RPBE": -0.2}, {"member": "Cu", "note": "The surface reacts, and a lower structure may well have been missed.", "r²SCAN+rVV10": -0.26, "RPBE": -0.12, "PBEsol": 0.26}, {"member": "Fe", "note": "The surface reacts, and a lower structure may well have been missed.", "r²SCAN+rVV10": -0.25, "RPBE": -0.2}, {"member": "In", "note": "Its own record lists doubts.", "r²SCAN+rVV10": 0.25, "RPBE": 0.19, "PBEsol": 0.25}, {"member": "Ir", "note": "The surface reacts, and a lower structure may well have been missed.", "r²SCAN+rVV10": -0.29, "RPBE": -0.12, "PBEsol": -0.03}, {"member": "Mg", "note": "A reacted structure lies 1.0 eV lower in r²SCAN+rVV10. Its own record lists doubts.", "r²SCAN+rVV10": 0.22, "RPBE": 0.22, "PBEsol": 0.23}, {"member": "Mn", "note": "A reacted structure lies 1.5 eV lower in r²SCAN+rVV10. Its own record lists doubts.", "r²SCAN+rVV10": 0.36, "RPBE": 0.38, "PBEsol": 0.42}, {"member": "Mo", "note": "A reacted structure lies 2.8 eV lower in r²SCAN+rVV10. Its own record lists doubts.", "r²SCAN+rVV10": 0.39, "RPBE": 0.35, "PBEsol": 0.42}, {"member": "Nb", "note": "The surface reacts, and a lower structure may well have been missed.", "r²SCAN+rVV10": -1.92, "RPBE": -1.65, "PBEsol": -1.33}, {"member": "Ni", "note": "The surface reacts, and a lower structure may well have been missed.", "r²SCAN+rVV10": -0.77, "RPBE": -0.55}, {"member": "Pd", "note": "The surface reacts, and a lower structure may well have been missed.", "r²SCAN+rVV10": -0.71, "RPBE": -0.41, "PBEsol": -0.24}, {"member": "Pt", "note": "The surface reacts, and a lower structure may well have been missed.", "r²SCAN+rVV10": -0.24, "RPBE": -0.14, "PBEsol": -0.21}, {"member": "Re", "note": "A reacted structure lies 3.5 eV lower in r²SCAN+rVV10. Its own record lists doubts.", "r²SCAN+rVV10": 0.36, "RPBE": 0.33}, {"member": "Rh", "note": "The surface reacts, and a lower structure may well have been missed.", "r²SCAN+rVV10": -0.05, "RPBE": 0.07, "PBEsol": 0.32}, {"member": "Ru", "note": "The surface reacts, and a lower structure may well have been missed.", "r²SCAN+rVV10": 0.07, "RPBE": 0.17, "PBEsol": 0.46}, {"member": "Sb", "note": "The surface reacts, and a lower structure may well have been missed.", "r²SCAN+rVV10": -0.5, "RPBE": -0.39, "PBEsol": -0.41}, {"member": "Sn", "note": "Its own record lists doubts.", "r²SCAN+rVV10": -0.08, "RPBE": -0.04, "PBEsol": -0.02}, {"member": "Ta", "note": "The surface reacts, and a lower structure may well have been missed.", "r²SCAN+rVV10": -0.55, "RPBE": -0.45, "PBEsol": -0.13}, {"member": "Ti", "note": "The surface reacts, and a lower structure may well have been missed.", "r²SCAN+rVV10": -1.39, "RPBE": -1.19, "PBEsol": -1.09}, {"member": "W", "note": "A reacted structure lies 4.5 eV lower in r²SCAN+rVV10. Its own record lists doubts.", "r²SCAN+rVV10": 0.67, "RPBE": 0.63, "PBEsol": 0.69}, {"member": "Zn", "note": "In RPBE its lone adatom is another, from a wider search. The surface reacts, and a lower structure may well have been missed.", "r²SCAN+rVV10": -0.24, "RPBE": -0.59, "PBEsol": -0.21}], "agreement": {"margin": 0.04, "RPBE against r²SCAN+rVV10": {"on_each_member's_sign": {"agree": 22, "disagree": 1, "too_close_to_tell": 1}, "on_each_pair's_order": {"agree": 244, "disagree": 6, "too_close_to_tell": 26}, "mean_difference": 0.0683, "mean_absolute_difference_as_percent_of_the_mean_size": 25.0, "mean_absolute_difference_in_changes_between_members_as_percent_of_their_mean_size": 22.3}, "PBEsol against r²SCAN+rVV10": {"on_each_member's_sign": {"agree": 16, "disagree": 2, "too_close_to_tell": 2}, "on_each_pair's_order": {"agree": 157, "disagree": 16, "too_close_to_tell": 17}, "mean_difference": 0.189, "mean_absolute_difference_as_percent_of_the_mean_size": 42.0, "mean_absolute_difference_in_changes_between_members_as_percent_of_their_mean_size": 33.3}}}, {"quantity": "energy per atom over the bulk metal, in eV", "methods_and_checks": ["Slab DFT in our DFT code, on the lowest flat and heaped clusters that a search with learned potentials and DFT found. Each semilocal method relaxed those, and any hybrid's or VASP's values are single points. A positive binding is a gain. One that breaks or much stretches a bond of the slab counts as reacted, and is used only where no other was found, or where most clusters react. A cluster is heaped if an atom sits on top of others, or stands over 1.2 Å above one and clearly further from the slab, so an upright one counts. Any other is called flat, and can be tilted, puckered or even three-dimensional. Either may be a saddle. This method missed our own marks against measurements. In r²SCAN+rVV10, dimers' binding on metals had a median error of 47% (0.09 eV; always guessing the measured median gives 34%), too strong in 6 of 14, with the right sign in 10 of 11 changes over 0.1 eV. Lone atoms' binding, nearly all on metals, had a median error of 26% (0.53 eV; always guessing the measured median gives 15%), too strong in 21 of 26, with the right sign in 48 of 62 changes over 0.1 eV. Whether the flat cluster of six is the lower gave the observed wetting in 50 of 59 pairs, and wrongly said 'wets' in 9 and 'does not wet' in 0, while guessing that metals alone are wetted gets 50. No nitride, silica or passivated face was among these. The search can miss a form's lowest cluster, and the slab, its mesh or a sheet's cell can be too small. A search of twice the effort from another seed, on 25 random pairs whose surface mostly stays intact, ended over 0.1 eV lower for 8 of 129 structures and as much higher for 1 (by at most 1.2 eV, or 11% of that one's binding against free atoms). It found 6 forms that the first hadn't, and missed 3. With a denser mesh (and a metal one layer thicker) or a wider sheet, the binding per atom of 12 clusters of four against free atoms moved by at most 0.09 eV (2%). Heaped less flat moved by at most 0.11 eV (10% of its mean size), but for one case whose new search missed the lowest heap, by 2.0 eV."], "members": [{"member": "Ag", "note": "The surface reacts, and a lower structure may well have been missed.", "r²SCAN+rVV10": -0.14, "RPBE": -0.11, "PBEsol": -0.08}, {"member": "Al", "note": "Its own record lists doubts.", "r²SCAN+rVV10": 0.05, "RPBE": 0.09, "PBEsol": 0.08}, {"member": "Co", "note": "The surface reacts, and a lower structure may well have been missed.", "r²SCAN+rVV10": -1.38, "RPBE": -1.29}, {"member": "Cu", "note": "The surface reacts, and a lower structure may well have been missed.", "r²SCAN+rVV10": -0.67, "RPBE": -0.36, "PBEsol": -0.46}, {"member": "Fe", "note": "The surface reacts, and a lower structure may well have been missed.", "r²SCAN+rVV10": -0.86, "RPBE": -0.98}, {"member": "Ir", "note": "The surface reacts, and a lower structure may well have been missed.", "r²SCAN+rVV10": -1.78, "RPBE": -1.46, "PBEsol": -1.48}, {"member": "Mg", "note": "A reacted structure lies 1.0 eV lower in r²SCAN+rVV10. Its own record lists doubts.", "r²SCAN+rVV10": 0.36, "RPBE": 0.41, "PBEsol": 0.3}, {"member": "Mo", "note": "A reacted structure lies 2.8 eV lower in r²SCAN+rVV10. Its own record lists doubts.", "r²SCAN+rVV10": 1.73, "RPBE": 1.49, "PBEsol": 1.67}, {"member": "Nb", "note": "The surface reacts, and a lower structure may well have been missed.", "r²SCAN+rVV10": -0.01, "RPBE": 0.18, "PBEsol": 0.35}, {"member": "Ni", "note": "The surface reacts, and a lower structure may well have been missed.", "r²SCAN+rVV10": -1.61, "RPBE": -1.32}, {"member": "Pd", "note": "The surface reacts, and a lower structure may well have been missed.", "r²SCAN+rVV10": -0.94, "RPBE": -0.94, "PBEsol": -0.74}, {"member": "Pt", "note": "The surface reacts, and a lower structure may well have been missed.", "r²SCAN+rVV10": -1.77, "RPBE": -1.45, "PBEsol": -1.55}, {"member": "Re", "note": "A reacted structure lies 3.5 eV lower in r²SCAN+rVV10. Its own record lists doubts.", "r²SCAN+rVV10": 1.99, "RPBE": 1.72, "PBEsol": 1.95}, {"member": "Rh", "note": "The surface reacts, and a lower structure may well have been missed.", "r²SCAN+rVV10": -1.9, "RPBE": -1.52, "PBEsol": -1.59}, {"member": "Ru", "note": "The surface reacts, and a lower structure may well have been missed.", "r²SCAN+rVV10": -1.44, "RPBE": -1.1, "PBEsol": -1.13}, {"member": "Ta", "note": "The surface reacts, and a lower structure may well have been missed.", "r²SCAN+rVV10": -1.02, "RPBE": -0.7, "PBEsol": -0.55}, {"member": "Ti", "note": "The surface reacts, and a lower structure may well have been missed.", "r²SCAN+rVV10": -0.94, "RPBE": -0.59, "PBEsol": -0.48}, {"member": "W", "note": "A reacted structure lies 4.5 eV lower in r²SCAN+rVV10. Its own record lists doubts.", "r²SCAN+rVV10": 2.6, "RPBE": 2.27, "PBEsol": 2.43}, {"member": "Zn", "note": "In RPBE its lone adatom is another, from a wider search. The surface reacts, and a lower structure may well have been missed.", "r²SCAN+rVV10": 0.1, "RPBE": 0.33, "PBEsol": 0.26}], "agreement": {"margin": 0.04, "RPBE against r²SCAN+rVV10": {"on_each_member's_sign": {"agree": 18, "disagree": 0, "too_close_to_tell": 1}, "on_each_pair's_order": {"agree": 162, "disagree": 5, "too_close_to_tell": 4}, "mean_difference": 0.121, "mean_absolute_difference_as_percent_of_the_mean_size": 19.8, "mean_absolute_difference_in_changes_between_members_as_percent_of_their_mean_size": 17.7}, "PBEsol against r²SCAN+rVV10": {"on_each_member's_sign": {"agree": 15, "disagree": 0, "too_close_to_tell": 1}, "on_each_pair's_order": {"agree": 111, "disagree": 4, "too_close_to_tell": 5}, "mean_difference": 0.172, "mean_absolute_difference_as_percent_of_the_mean_size": 19.6, "mean_absolute_difference_in_changes_between_members_as_percent_of_their_mean_size": 14.7}}}]}